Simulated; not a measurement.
{"formula": "RaSbO2At", "space_group": "Cmcm", "property": "orbital make-up of the electronic states", "method": {"name": "r²SCAN+rVV10, with Löwdin's projections of the states", "program": "our DFT code", "known_error": "In our tests on 61 crystals, our DFT code and VASP agreed within 0.05 eV on a centre and 1 point on a share nine times in ten, but another choice of orbitals often changes a share by 10 to 60% of itself, and typically moves a centre by 0.1 eV, or by 0.3 for an early metal's d and 0.7 for a metal's p."}, "notes": ["Our DFT code projects the states on free atoms' orbitals, made orthogonal by Löwdin's method, and our own script averages over energy, so counts and shares are approximate.", "A shell's centre is the mean energy of the middle 80% of its filled states, over all its element's atoms, and its marks are the means around their 10% and 90% points. Its count includes its share of the bonds, so a formally empty shell has one too.", "What a shell has below the lowest energy that is counted, as in the 2s bands of N, O and F, is left out, so its count can be short.", "Energies are from the valence-band top, and states are counted down to −12 eV, or −17 for Sb 5s. A shell may have gaps between its marks, so its centre is a mean and needn't be a level. Weight in a distant band can pull a mark far out, and the centre too.", "The shares of the highest filled and the lowest empty state are means over any states that are degenerate with them. Those within 0.3 eV can differ, since a flatter band nearby can outweigh that state.", "The rest of the states lies in shells that aren't named, such as most elements' outer s, or in no orbital, as between the atoms. Most metals' empty p shells aren't projected on, so their neighbours' counts and shares take in part of that weight.", "The empty d shell of Ra is projected on for the shares, and not for the counts.", "The d shell of Ra is wide enough to take in part of the neighbours' states, so its weight in the filled states can be too high.", "These states are calculated without spin–orbit coupling, which would split At 6p and Sb 5p.", "The remaining notes are on the crystal's structure and ground state.", "Nearly all the compounds of At and Ra from which the hull is built are copies of like elements' compounds, so a missing competing phase is likelier than usual.", "Spin–orbit coupling, left out unless a result names it, is strong in At. In our r²SCAN tests it raised four astatides' formation energies by 0.2 eV per At atom, lowered KAtF₄'s by as much, and narrowed the astatides' gaps by up to 0.9 eV.", "The gap in r²SCAN+rVV10 is typically 20 to 30% too narrow, by our tests.", "With spin–orbit coupling a gap in r²SCAN+rVV10 is usually too narrow, so it needn't be nearer the real one than the gap without."], "values": {"filled_shells": {"Sb 5s": {"electrons_per_atom": 1.5, "centre_eV": -6.58, "lower_mark_eV": -9.4, "upper_mark_eV": -0.5}, "Sb 5p": {"electrons_per_atom": 1.6, "centre_eV": -3.59, "lower_mark_eV": -5.4, "upper_mark_eV": -0.6}, "O 2p": {"electrons_per_atom": 5.1, "centre_eV": -3.16, "lower_mark_eV": -6.6, "upper_mark_eV": -1.5}, "At 6p": {"electrons_per_atom": 5.7, "centre_eV": -1.34, "lower_mark_eV": -2.5, "upper_mark_eV": -0.3}}, "shares_within_0.3_eV_of_the_valence_band_top_percent": {"At 6p": 47, "O 2p": 25, "Sb 5s": 12, "Sb 5p": 10, "Ra 6d": 3, "the rest": 3}, "shares_within_0.3_eV_of_the_conduction_band_bottom_percent": {"Sb 5p": 54, "Ra 6d": 8, "At 6p": 6, "O 2p": 2, "the rest": 30}, "shares_of_the_highest_filled_state_percent": {"O 2p": 46, "Sb 5s": 21, "Sb 5p": 15, "At 6p": 13, "Ra 6d": 2, "the rest": 3}, "shares_of_the_lowest_empty_state_percent": {"Sb 5p": 55, "At 6p": 5, "Ra 6d": 4, "the rest": 35}}, "structure": {"cell": {"a": 6.192, "b": 15.174, "c": 5.662}, "sites": [["Ra", "4c", 0, 0.1052, 0.25], ["Sb", "4c", 0, 0.4415, 0.25], ["O", "8e", 0.2928, 0, 0], ["At", "4c", 0, 0.7459, 0.25]], "relaxed_in": "r²SCAN+rVV10", "starting_structure": "a guess, made by putting other elements into another crystal's structure, with its cell estimated from like compounds, by learned potentials and a fit to DFT's volumes"}, "ground_state": {"method": "r²SCAN+rVV10", "program": "our DFT code", "energy_above_hull_meV_per_atom": 0, "magnetic_order": "none"}, "run_times": {"this_property": ["Our DFT code, r²SCAN+rVV10 single point with density of states, 2 runs (10 atoms, 5×5×5 k-mesh, 10×10×10 k-mesh for the density of states): 16 to 18 s each on 16 vCPUs (AMD EPYC).", "Of these, the runs added for the analysis of the shells (methods run: r²SCAN+rVV10) used 4.8 vCPU-minutes.", "Of these, the runs added for the analysis of the band edges (methods run: r²SCAN+rVV10) used 4.3 vCPU-minutes.", "A calculation may also rest on runs that weren't added for it."]}}